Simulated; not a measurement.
{"material": "P6₃/mmc Mg(10-11) on Fm-3m NiO(100)", "family": "metals on semiconductors and insulators", "design": {"substrate": "NiO", "film": "Mg", "fit": 1}, "method": "One abrupt interface between two stoichiometric slabs in vacuum, at 0 K, with the film strained to the substrate. Indices are on the axes of each space group's standard setting. Each crystal was relaxed beforehand in r²SCAN+rVV10 in VASP. The learned potential PET-MAD ranked its faces and endings, and with D3 chose the arrangement, and but for magnetic metals and some other magnets set the film's thinning and inner displacements and each slab's far face, which DFT holds as they are. r²SCAN+rVV10 in our DFT code (PAW, 480 eV, dipole correction) relaxed up to 6 Å on each side of the interface, and the same atoms of each slab alone, for up to three pairs of endings. The values are those of the pair with the highest work of separation less the cost of its two cuts, which is the potential's less what the bare slabs gain in DFT. Band edges are those of the unstrained bulk crystals in HSE06, plus any spin–orbit shift from r²SCAN in VASP, lined up by the atoms' potentials in each slab's middle, and followed to the interface along any field there.", "check_against_measurements": {"summary": "The barriers were compared with published measurements on 249 pairs, whatever face was measured and with a pair's two barriers related by its measured gap, and were 0.45 eV off for electrons and 0.53 for holes (root mean square), with the largest misses on wide gaps. Their differences between two substrates under one metal beat predicting none, though for electrons only narrowly without the gaps of over 5 eV, but those between two metals on one substrate didn't: they were 0.44 eV off against 0.38, though 70% of those measured at 0.2 eV or more had the right sign. The works were compared with those of 62 pairs, mostly from liquid drops on ceramics or glass and then raised by 28% (the median by which the solid metals' calculated surface energies exceed their liquids' measured surface tensions), and were 0.76 J/m² too high on average, most of all on nitrides, SiC and diamond, and their differences were worse than predicting none (1.04 against 0.54 J/m²). The dipole is unchecked. Where two metals' barriers were calculated to differ by 0.65 eV or more, the measured difference was typically a third of that, so a ranking of metals is the calculation's, and may not hold in real contacts. The 25 electron barriers that were calculated at 0.6 eV or less, with 1.5 eV or more for holes, were 0.5 eV too low on average. About a fifth of the library was added after this comparison: most of its magnets, ordered alloys and semimetals, every crystal of over 24 atoms, and those with Pr, Nd or a noble gas. Eleven electron barriers with those metals, seven of them Cr's, were then 0.77 eV off, or 0.43 without Cr on BN, which was 2.2 eV too low. Three more were stopped unfinished.", "properties": {"electron barrier": {"bar": "missed, with an error in a change of substrate of 0.63 eV, against a bar of 0.40 and 1.31 for predicting no change", "least_change_taken_as_resolved": "0.65 eV"}, "hole barrier": {"bar": "missed, with an error in a change of substrate of 0.80 eV, against a bar of 0.40 and 1.71 for predicting no change", "least_change_taken_as_resolved": "0.8 eV"}}, "failed": {"a barrier's change between two metals on one substrate": "an error of 0.44 eV, against a bar of 0.40 and 0.38 for predicting no change", "work of separation": "an error in a change of 1.04 J/m², against a bar of 0.45 and 0.54 for predicting no change"}}, "known_limit": "Against measurements of liquid metals on crystals with a gap, this method's works of separation did worse than predicting no change. They are those of ideal, clean faces, and can be many times the measured ones, above all on diamond, SiC and nitrides. Our DFT code often warns that a k-mesh, which is shifted off Γ, lacks the crystal's symmetry. For 107 bulk crystals with that warning, the HSE06 gaps were within 0.1 eV of VASP's. Its effect on the slabs is untested.", "warnings": ["HSE06 can miss a magnet's gap by over 1 eV. It makes those of iron(III)'s and chromium(III)'s oxides too wide, and those of manganese(II)'s compounds too narrow.", "Nothing tests how far the two crystals would react in time, or whether this interface could be grown. Other faces, endings or oxygen contents can give very different values."], "caution": "Some of these results are doubtful; see the notes after them.", "substrate": {"formula": "NiO", "space_group": "Fm-3m", "lattice_lengths_A": [4.149, 4.149, 4.149], "face": "(100)", "cells_in_the_ending": 1, "outer_planes_before_relaxing": "Ni₂O₂, Ni₂O₂ at 2.1 Å", "on_the_relaxed_bare_face": "each element's outermost atom lies at a depth of 0.0 Å for O and 0.0 Å for Ni", "space_group_note": "The group is that without the spins. The cell was relaxed in a magnetic order of lower symmetry.", "hse06_gap_eV": 4.63, "r2scan_rvv10_gap_without_spin_orbit_coupling_eV": 2.4, "spin_orbit_coupling_included": false, "bare_ionisation_energy_eV": 6.06, "bare_electron_affinity_eV": 1.43}, "film": {"formula": "Mg", "space_group": "P6_3/mmc", "lattice_lengths_A": [3.142, 3.142, 5.236], "face": "(10-11)", "cells_in_the_ending": 1, "outer_planes_before_relaxing": "Mg, Mg at 0.4 Å, Mg at 2.4 Å, Mg at 2.8 Å", "note": "The lattice lengths are the unstrained crystal's, and the bare levels the strained film's.", "bare_work_function_eV": 3.87}, "fit": "4 cells of Mg(10-11) on 4 of NiO(100), with [11-2-3] along [011], in 68.9 Å² and 184 atoms; the film is strained by −2.9% and −4.4% in the plane and +2.5% along its normal", "values": {"electron_barrier_eV": 2.36, "hole_barrier_eV": 2.27, "work_of_separation_J_per_m2": 2.02, "shortest_distance_across_A": 2.0, "interface_dipole_eV": 0.08}, "standard_errors": {}, "definitions": {"electron_barrier_eV": "The substrate's conduction edge less the Fermi level.", "hole_barrier_eV": "The Fermi level less the substrate's valence edge.", "work_of_separation_J_per_m2": "The energy to part the interface into two relaxed slabs, with the film still strained.", "shortest_distance_across_A": "The shortest distance between an atom of the substrate and one of the film.", "interface_dipole_eV": "How far joining raises the film's levels against the substrate's, from where a common vacuum level puts them."}, "search": ["the learned potential PET-MAD, with D3's dispersion, relaxed 32 placings, and has a work of separation of 0.63 J/m² for this one", "NiO ends, before relaxing and in one cell of its face, in Ni₂O₂, Ni₂O₂ at 2.1 Å", "Mg ends, before relaxing and in one cell of its face, in Mg, Mg at 0.4 Å, Mg at 2.4 Å, Mg at 2.8 Å", "the potential has no spin, and was given Mg in place of Ni"], "other_endings": [], "bonding": "shortest distance across 2.00 Å (Mg–O, the film's atom first); contacts within 1.17 times their covalent radii and 0.7 Å of both atoms' shortest: Mg–O 11.6 per nm² at 2.00–2.14 Å, Mg–Ni 8.7 per nm² at 2.58–2.71 Å", "magnetism": ["bulk NiO is antiferromagnetic, with 1.6 µB on Ni, which came lowest from 3 collinear starts in VASP's r²SCAN before it was relaxed, by 170 meV for each magnetic atom; longer and non-collinear orders weren't tried, and the real crystal's may differ", "in our DFT code's spheres, which differ from VASP's, its magnetic atoms nearest the interface have 1.3 µB on Ni, against 1.6 µB on Ni at the bare face; inside the slab they have 1.6 µB on Ni", "NiO's cells are counted as magnetic ones, and its slab's moments needn't cancel", "with spins started as in the bulk, the joined cell has 0.0 µB, and its parts 0.0"], "moments_of_the_structures_atoms_bohr_magnetons": [1.56, 0.06, -1.56, -0.06, 1.58, -0.03, -1.58, 0.03, 1.56, -0.0, -1.56, 0.0, 1.57, -0.0, -1.57, 0.0, 1.57, -0.0, -1.57, 0.0, 1.57, -0.0, -1.57, 0.0, 1.57, 0.0, -1.57, -0.0, 1.58, -0.01, -1.57, 0.02, 1.32, -0.04, -1.3, 0.04, 1.56, 0.06, -1.56, -0.06, 1.58, -0.03, -1.58, 0.03, 1.56, -0.0, -1.56, 0.0, 1.57, -0.0, -1.57, 0.0, 1.57, -0.0, -1.57, 0.0, 1.57, -0.0, -1.57, 0.0, 1.57, 0.0, -1.57, -0.0, 1.58, -0.01, -1.58, 0.02, 1.29, -0.04, -1.28, 0.05, 1.56, 0.06, -1.56, -0.06, 1.58, -0.03, -1.58, 0.03, 1.57, -0.0, -1.56, 0.0, 1.57, -0.0, -1.57, 0.0, 1.57, -0.0, -1.57, 0.0, 1.57, -0.0, -1.57, 0.0, 1.57, 0.0, -1.57, -0.0, 1.58, -0.01, -1.58, 0.01, 1.32, -0.04, -1.34, 0.04, 1.56, 0.06, -1.56, -0.06, 1.58, -0.03, -1.58, 0.03, 1.56, -0.0, -1.56, 0.0, 1.57, -0.0, -1.57, 0.0, 1.57, -0.0, -1.57, 0.0, 1.57, -0.0, -1.57, 0.0, 1.57, 0.0, -1.57, -0.0, 1.58, -0.02, -1.58, 0.01, 1.33, -0.04, -1.32, 0.04, -0.0, 0.0, -0.01, 0.0, 0.0, 0.0, -0.02, 0.01, 0.0, -0.0, -0.0, -0.0, 0.01, 0.0, -0.01, -0.0, 0.01, -0.01, -0.0, 0.0, 0.0, -0.0, -0.0, 0.0, 0.01, 0.0, -0.02, 0.01, -0.0, -0.0, 0.0, 0.0, 0.0, -0.0, -0.01, -0.0, 0.02, -0.01, 0.0, 0.0], "structure": {"cell_A": [[-5.873, 0.0, 0.0], [-2.936, -11.725, 0.0], [0.0, 0.0, 43.2]], "symbols": "Ni O Ni O Ni O Ni O Ni O Ni O Ni O Ni O Ni O Ni O Ni O Ni O Ni O Ni O Ni O Ni O Ni O Ni O Ni O Ni O Ni O Ni O Ni O Ni O Ni O Ni O Ni O Ni O Ni O Ni O Ni O Ni O Ni O Ni O Ni O Ni O Ni O Ni O Ni O Ni O Ni O Ni O Ni O Ni O Ni O Ni O Ni O Ni O Ni O Ni O Ni O Ni O Ni O Ni O Ni O Ni O Ni O Ni O Ni O Ni O Ni O Ni O Ni O Ni O Ni O Ni O Ni O Ni O Ni O Ni O Ni O Ni O Mg Mg Mg Mg Mg Mg Mg Mg Mg Mg Mg Mg Mg Mg Mg Mg Mg Mg Mg Mg Mg Mg Mg Mg Mg Mg Mg Mg Mg Mg Mg Mg Mg Mg Mg Mg Mg Mg Mg Mg", "substrate_atoms": 144, "positions_from_the_learned_potential_A": [[-5.88, -0.02, 6.87], [-4.41, -4.42, 6.86], [-5.88, -2.96, 6.87], [-4.41, -1.49, 6.86], [-4.41, -4.42, 8.97], [-5.88, -2.96, 8.99], [-4.41, -1.49, 8.97], [-5.87, -0.02, 8.99], [-5.87, -2.96, 11.07], [-4.41, -1.49, 11.09], [-5.87, -0.02, 11.07], [-4.41, -4.42, 11.09], [-4.4, -1.49, 13.18], [-5.87, -0.03, 13.18], [-4.4, -4.42, 13.18], [-5.87, -2.96, 13.18], [-5.87, -0.02, 15.26], [-4.4, -4.42, 15.26], [-5.87, -2.95, 15.26], [-4.4, -1.49, 15.26], [-4.4, -4.41, 17.33], [-5.87, -2.95, 17.33], [-4.4, -1.48, 17.33], [-5.87, -0.02, 17.33], [-5.87, -2.94, 19.43], [-4.4, -1.47, 19.43], [-5.87, -0.01, 19.45], [-4.4, -4.41, 19.42], [-4.4, -1.48, 21.55], [-5.87, -0.01, 21.57], [-4.4, -4.41, 21.5], [-5.87, -2.93, 21.51], [-5.86, -5.84, 23.65], [-4.4, -4.41, 23.51], [-5.86, -3.0, 23.65], [-4.38, -1.5, 23.69], [-2.94, -0.02, 6.87], [-1.47, -4.42, 6.86], [-2.94, -2.96, 6.87], [-1.47, -1.49, 6.86], [-1.47, -4.42, 8.97], [-2.94, -2.96, 8.99], [-1.47, -1.49, 8.97], [-2.94, -0.02, 8.99], [-2.94, -2.96, 11.07], [-1.47, -1.49, 11.09], [-2.94, -0.02, 11.07], [-1.47, -4.42, 11.09], [-1.47, -1.49, 13.18], [-2.94, -0.03, 13.18], [-1.47, -4.42, 13.18], [-2.94, -2.96, 13.18], [-2.94, -0.02, 15.26], [-1.47, -4.42, 15.26], [-2.94, -2.95, 15.26], [-1.47, -1.49, 15.26], [-1.47, -4.41, 17.33], [-2.94, -2.95, 17.33], [-1.47, -1.48, 17.33], [-2.94, -0.02, 17.33], [-2.93, -2.94, 19.43], [-1.47, -1.47, 19.43], [-2.93, -0.01, 19.45], [-1.47, -4.41, 19.41], [-1.46, -1.48, 21.54], [-2.93, -0.01, 21.57], [-1.47, -4.42, 21.5], [-2.93, -2.93, 21.51], [-2.97, -5.85, 23.63], [-1.47, -4.42, 23.53], [-2.92, -3.0, 23.63], [-1.44, -1.5, 23.71], [-5.88, -5.89, 6.87], [-4.41, -10.28, 6.86], [-5.88, -8.82, 6.87], [-4.41, -7.35, 6.86], [-4.41, -10.28, 8.97], [-5.88, -8.82, 8.99], [-4.41, -7.35, 8.97], [-5.87, -5.89, 8.99], [-5.87, -8.82, 11.07], [-4.41, -7.35, 11.09], [-5.87, -5.89, 11.07], [-4.41, -10.28, 11.09], [-4.4, -7.35, 13.18], [-5.87, -5.89, 13.18], [-4.4, -10.28, 13.18], [-5.87, -8.82, 13.18], [-5.87, -5.88, 15.26], [-4.4, -10.28, 15.26], [-5.87, -8.81, 15.26], [-4.4, -7.35, 15.26], [-4.4, -10.27, 17.33], [-5.87, -8.81, 17.33], [-4.4, -7.34, 17.33], [-5.87, -5.88, 17.33], [-5.87, -8.81, 19.44], [-4.41, -7.35, 19.42], [-5.88, -5.88, 19.43], [-4.4, -10.28, 19.44], [-4.41, -7.34, 21.54], [-5.88, -5.89, 21.5], [-4.4, -10.27, 21.57], [-5.88, -8.81, 21.56], [-2.91, -0.03, 23.72], [-4.4, -10.27, 23.69], [-5.86, -8.78, 23.72], [-4.42, -7.32, 23.61], [-2.94, -5.89, 6.87], [-7.34, -10.28, 6.86], [-2.94, -8.82, 6.87], [-7.34, -7.35, 6.86], [-7.34, -10.28, 8.97], [-2.94, -8.82, 8.99], [-7.34, -7.35, 8.97], [-2.94, -5.89, 8.99], [-2.94, -8.82, 11.07], [-7.34, -7.35, 11.09], [-2.94, -5.89, 11.07], [-7.34, -10.28, 11.09], [-7.34, -7.35, 13.18], [-2.94, -5.89, 13.18], [-7.34, -10.28, 13.18], [-2.94, -8.82, 13.18], [-2.94, -5.88, 15.26], [-7.34, -10.28, 15.26], [-2.94, -8.81, 15.26], [-7.34, -7.35, 15.26], [-7.34, -10.27, 17.33], [-2.94, -8.81, 17.33], [-7.34, -7.34, 17.33], [-2.94, -5.88, 17.33], [-2.94, -8.81, 19.44], [-7.34, -7.35, 19.42], [-2.94, -5.88, 19.43], [-7.34, -10.28, 19.44], [-7.34, -7.34, 21.54], [-2.93, -5.89, 21.5], [-7.34, -10.28, 21.57], [-2.93, -8.81, 21.56], [-5.86, -0.03, 23.73], [-7.33, -10.28, 23.73], [-2.97, -8.79, 23.72], [-7.36, -7.33, 23.73], [-0.79, -2.92, 36.34], [-3.72, -3.76, 36.02], [-1.65, -4.74, 33.88], [-5.3, -2.62, 33.5], [-3.23, -3.61, 31.4], [-6.16, -4.4, 31.01], [-4.13, -5.46, 28.99], [-1.88, -3.08, 28.72], [-5.84, -4.32, 26.59], [-2.92, -4.46, 26.43], [-5.93, -5.85, 36.34], [-2.98, -6.69, 36.02], [-6.79, -7.67, 33.88], [-4.57, -5.55, 33.5], [-2.49, -6.54, 31.4], [-5.42, -7.33, 31.01], [-3.22, -8.4, 28.79], [-7.08, -6.08, 28.65], [-4.5, -7.1, 26.29], [-7.44, -7.27, 25.92], [-5.2, -8.78, 36.34], [-8.12, -9.62, 36.02], [-6.06, -10.6, 33.88], [-3.83, -8.48, 33.5], [-7.63, -9.47, 31.4], [-4.69, -10.27, 31.01], [-8.64, -11.39, 28.68], [-6.16, -8.95, 28.46], [-4.37, -10.17, 26.17], [-7.34, -10.34, 26.01], [-4.46, -11.71, 36.34], [-4.45, -0.83, 36.02], [-2.39, -1.81, 33.88], [-3.1, -11.41, 33.5], [-3.96, -0.68, 31.4], [-1.02, -1.47, 31.01], [-4.82, -2.53, 28.93], [-2.79, -0.21, 28.45], [-1.37, -1.58, 26.02], [-4.31, -1.65, 26.0]], "relaxed_positions_A": [[-5.88, -0.02, 6.87], [-4.41, -4.42, 6.86], [-5.88, -2.96, 6.87], [-4.41, -1.49, 6.86], [-4.41, -4.42, 8.97], [-5.88, -2.96, 8.99], [-4.41, -1.49, 8.97], [-5.87, -0.02, 8.99], [-5.87, -2.96, 11.07], [-4.41, -1.49, 11.09], [-5.87, -0.02, 11.07], [-4.41, -4.42, 11.09], [-4.4, -1.49, 13.18], [-5.87, -0.03, 13.18], [-4.4, -4.42, 13.18], [-5.87, -2.96, 13.18], [-5.87, -0.02, 15.26], [-4.4, -4.42, 15.26], [-5.87, -2.95, 15.26], [-4.4, -1.49, 15.26], [-4.4, -4.41, 17.33], [-5.87, -2.95, 17.33], [-4.4, -1.48, 17.33], [-5.87, -0.02, 17.33], [-5.89, -2.94, 19.41], [-4.42, -1.47, 19.41], [-5.89, -0.01, 19.41], [-4.42, -4.41, 19.41], [-4.43, -1.47, 21.48], [-5.89, -0.0, 21.48], [-4.45, -4.4, 21.5], [-5.91, -2.94, 21.48], [-5.97, -5.87, 23.64], [-4.52, -4.4, 23.65], [-5.93, -2.92, 23.61], [-4.42, -1.46, 23.55], [-2.94, -0.02, 6.87], [-1.47, -4.42, 6.86], [-2.94, -2.96, 6.87], [-1.47, -1.49, 6.86], [-1.47, -4.42, 8.97], [-2.94, -2.96, 8.99], [-1.47, -1.49, 8.97], [-2.94, -0.02, 8.99], [-2.94, -2.96, 11.07], [-1.47, -1.49, 11.09], [-2.94, -0.02, 11.07], [-1.47, -4.42, 11.09], [-1.47, -1.49, 13.18], [-2.94, -0.03, 13.18], [-1.47, -4.42, 13.18], [-2.94, -2.96, 13.18], [-2.94, -0.02, 15.26], [-1.47, -4.42, 15.26], [-2.94, -2.95, 15.26], [-1.47, -1.49, 15.26], [-1.47, -4.41, 17.33], [-2.94, -2.95, 17.33], [-1.47, -1.48, 17.33], [-2.94, -0.02, 17.33], [-2.95, -2.94, 19.41], [-1.48, -1.48, 19.41], [-2.95, -0.01, 19.41], [-1.48, -4.41, 19.41], [-1.49, -1.47, 21.48], [-2.95, -0.0, 21.48], [-1.51, -4.4, 21.49], [-2.97, -2.94, 21.47], [-3.04, -5.9, 23.61], [-1.59, -4.41, 23.61], [-3.0, -2.92, 23.61], [-1.48, -1.46, 23.56], [-5.88, -5.89, 6.87], [-4.41, -10.28, 6.86], [-5.88, -8.82, 6.87], [-4.41, -7.35, 6.86], [-4.41, -10.28, 8.97], [-5.88, -8.82, 8.99], [-4.41, -7.35, 8.97], [-5.87, -5.89, 8.99], [-5.87, -8.82, 11.07], [-4.41, -7.35, 11.09], [-5.87, -5.89, 11.07], [-4.41, -10.28, 11.09], [-4.4, -7.35, 13.18], [-5.87, -5.89, 13.18], [-4.4, -10.28, 13.18], [-5.87, -8.82, 13.18], [-5.87, -5.88, 15.26], [-4.4, -10.28, 15.26], [-5.87, -8.81, 15.26], [-4.4, -7.35, 15.26], [-4.4, -10.27, 17.33], [-5.87, -8.81, 17.33], [-4.4, -7.34, 17.33], [-5.87, -5.88, 17.33], [-5.89, -8.8, 19.41], [-4.42, -7.34, 19.41], [-5.89, -5.87, 19.41], [-4.42, -10.27, 19.41], [-4.44, -7.33, 21.48], [-5.91, -5.86, 21.48], [-4.43, -10.26, 21.49], [-5.9, -8.8, 21.48], [-2.94, -0.0, 23.63], [-4.43, -10.26, 23.59], [-5.91, -8.8, 23.63], [-4.48, -7.33, 23.57], [-2.94, -5.89, 6.87], [-7.34, -10.28, 6.86], [-2.94, -8.82, 6.87], [-7.34, -7.35, 6.86], [-7.34, -10.28, 8.97], [-2.94, -8.82, 8.99], [-7.34, -7.35, 8.97], [-2.94, -5.89, 8.99], [-2.94, -8.82, 11.07], [-7.34, -7.35, 11.09], [-2.94, -5.89, 11.07], [-7.34, -10.28, 11.09], [-7.34, -7.35, 13.18], [-2.94, -5.89, 13.18], [-7.34, -10.28, 13.18], [-2.94, -8.82, 13.18], [-2.94, -5.88, 15.26], [-7.34, -10.28, 15.26], [-2.94, -8.81, 15.26], [-7.34, -7.35, 15.26], [-7.34, -10.27, 17.33], [-2.94, -8.81, 17.33], [-7.34, -7.34, 17.33], [-2.94, -5.88, 17.33], [-2.95, -8.8, 19.41], [-7.36, -7.34, 19.41], [-2.96, -5.87, 19.41], [-7.35, -10.27, 19.41], [-7.38, -7.33, 21.47], [-2.98, -5.86, 21.47], [-7.36, -10.26, 21.48], [-2.97, -8.8, 21.48], [-5.88, -0.0, 23.63], [-7.36, -10.26, 23.56], [-2.98, -8.8, 23.63], [-7.4, -7.34, 23.53], [-0.66, -2.86, 35.81], [-3.58, -3.69, 35.49], [-1.52, -4.68, 33.34], [-5.17, -2.55, 32.97], [-3.1, -3.55, 30.86], [-6.02, -4.34, 30.48], [-3.86, -5.4, 28.31], [-1.82, -3.08, 28.13], [-5.14, -4.31, 25.69], [-2.2, -4.46, 25.57], [-5.8, -5.79, 35.81], [-2.85, -6.63, 35.49], [-6.66, -7.61, 33.34], [-4.44, -5.49, 32.97], [-2.36, -6.48, 30.86], [-5.29, -7.27, 30.48], [-3.13, -8.33, 28.23], [-6.78, -5.98, 28.04], [-4.5, -7.2, 25.61], [-7.44, -7.37, 25.53], [-5.06, -8.72, 35.81], [-7.99, -9.56, 35.49], [-5.93, -10.54, 33.34], [-3.7, -8.42, 32.97], [-7.5, -9.41, 30.86], [-4.56, -10.2, 30.48], [-8.56, -11.33, 28.21], [-6.08, -8.95, 27.99], [-4.41, -10.21, 25.62], [-7.36, -10.31, 25.57], [-4.33, -11.65, 35.81], [-4.32, -0.76, 35.49], [-2.26, -1.75, 33.34], [-2.97, -11.35, 32.97], [-3.83, -0.62, 30.86], [-0.89, -1.41, 30.48], [-4.76, -2.5, 28.38], [-2.7, -0.19, 28.0], [-1.26, -1.51, 25.58], [-4.2, -1.52, 25.56]], "largest_force_eV_per_A": 0.106}, "notes_on_the_results": {"warnings": ["Relaxation hadn't settled in the joined cell (0.11 eV/Å)."]}, "run_times": ["structure search with the learned potential PET-MAD and D3 (184 atoms): 319 s on 16 vCPUs (AMD EPYC).", "r²SCAN+rVV10 potentials and edges of a bulk crystal in our DFT code (4 atoms): 7 s on 16 vCPUs (AMD EPYC).", "HSE06 band edges of a bulk crystal in our DFT code (4 atoms): 9 s on 16 vCPUs (AMD EPYC).", "r²SCAN+rVV10 relaxation of a slab in our DFT code, 5 runs (40 to 184 atoms): 36 to 4,140 s each on 16 vCPUs (Intel Xeon).", "r²SCAN+rVV10 single point of a slab in our DFT code, 2 runs (144 to 184 atoms): 219 to 721 s each on 60 vCPUs (AMD EPYC, Intel Xeon).", "r²SCAN+rVV10 single point of a slab in our DFT code (40 atoms): 71 s on 16 vCPUs (Intel Xeon)."]}